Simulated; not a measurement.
{"reaction": "HfI4 + Si(OH)(OSiH3)3 → Hf(OH)I3 + SiI(OSiH3)3", "site": "Si(OH)(OSiH3)3 stands for a lone silanol. The surface is silica.", "what": "Exchange. It breaks Hf–I and Si–O, and makes Hf–O and Si–I.", "about": "In area-selective deposition, unwanted growth often starts at a few sites or flaws of the surface that should stay bare. This is one first reaction at such a site, of a precursor, a fragment of one, an inhibitor, a co-reactant or a by-product. The second reactant is a small molecule that stands for one site of a surface, and its other groups only cap the bonds that would go on into the solid. It's free in the gas, so it lacks the solid's stiffness, crowding and neighbouring sites, and a cap that bends round and binds can set a value or a trend. Each molecule is taken as a monomer, though some dimerise, as many of Al's do. The entropies and rates are those of two free molecules, so they don't give a chance of sticking to a surface. The reaction was listed by rule, so the same pair may react faster in another way, and its molecules may never have been made. A complex may be held by a cap, and needn't be the lowest. Formulas show which atoms were joined at the start, and no multiple bonds.", "method": {"program": "PySCF 2.15.1, in Gaussian basis sets with density fitting. Elements beyond Kr have scalar-relativistic core potentials, and lighter ones no relativity.", "search": "The learned potential OrbMol-v2 searched each molecule's shapes, conformers and spins. It sought the path from random guesses with the bonds half made, and by drawing the free molecules together, and followed each saddle down on both sides. Isomers of one complex are taken to interconvert freely.", "structures": "The lowest few forms of each molecule and the lowest path's saddles were relaxed in ωB97X-D3(BJ), in def2-TZVP with def2-SVP on C and H. So were that path's intermediates, and the reactants' complex and the deepest one where the potential binds them by over 34 kJ/mol, in one whole spin. That functional also gave the harmonic vibrations (by finite differences), the dipoles, the Mayer bond orders and the Hirshfeld charges, whose free atoms are spherical, spin-restricted Hartree–Fock ones.", "energies": "Single points on those structures in def2-TZVPD, with no counterpoise correction. ωB97M-V is the main method, and each molecule has the spin that is lowest in it. Open shells are unrestricted, and so is a singlet saddle, pair's complex or molecule with a partly filled d shell, where ωB97X-D3(BJ) finds that lower. Those states were tested for stability only in that functional, from which the others start. The d⁰ molecules of Cr, Ru and Os were tested too, unless a doubt says otherwise, but are taken as open shells only where all four functionals prefer that by 8 kJ/mol or more, since exact exchange favours it. Other singlet molecules are restricted and untested. r²SCAN has no exact exchange, and usually puts barriers too low. Spin–orbit coupling is left out, but for the levels of free O, OH and halogen atoms, which are from separate first-order PBE0 runs in our DFT code.", "CCSD(T)": "On restricted Hartree–Fock orbitals with a frozen core, in def2-TZVPP, plus MP2's change on going to def2-QZVPP. It isn't extrapolated to a complete basis. Transition metals' outer s and p shells, and the d shells of Ga to Br and In to I, are correlated in these valence bases with no counterpoise correction, which overbinds their saddles and complexes (by up to 26 kJ/mol, or 39%, in a few tests in MP2).", "thermal_terms": "Ideal gases at 1 bar, of rigid rotors with unscaled harmonic vibrations, each in one conformer. The entropy of modes under about 100 cm⁻¹ is damped by Grimme's formula. All the methods share these terms.", "rates": "Transition-state theory from the free reactants over each saddle, with Eckart's tunnelling. That is in series with their meeting, as hard spheres 5 Å across, and with the products' parting, by detailed balance with such a meeting (or for a single product, with its falling apart at kT/h). They're forward rates, in the limit of high pressure, with any complex in a steady state. An error of 10 kJ/mol changes one eightfold at 300 °C. The shared entropies' error can be tenfold too, and isn't in the spread."}, "known_errors": ["Against measurements on small molecules, ωB97M-V missed three of our five marks. Its reaction enthalpies are off by 7 kJ/mol on average (8%) in 27 cases with no transition metal, which passed, and by 20 (24%) in 14 with one, which missed. Its 16 rates of abstraction are off threefold on average, which passed. Its 12 other rates are off twentyfold, and their changes between like cases by 106%, which missed. The worst are its only two of transition metals: Ti(NMe2)4 with NH3 is ten million times too slow, for no known reason, and Fe(CO)4 with H2, which changes spin, 20,000 times too fast. Its 20 activation energies are off by 7 kJ/mol (42%), which missed. In that order CCSD(T), which lacks that Ti case, is off by 6%, 16%, elevenfold, eightfold and 21%. Four more cases have no calculated rate. Nearly all the rates are of silanes and germanes, and none is of Mo, W, Ru, Rh or Ir, nor of an exchange between centres, a silylation, an addition to an oxo or a transfer of O.", "In 47 random cases with a rate, most of them small, a separate search from other random starts gave one over ten times higher in 1 (2%), by 300,000 times, and over ten times lower in 2.", "DFT refines only the potential's lowest saddle for a stage, unless that fails. ", "No site's model was checked against a measurement on a surface. So a small difference between two sites may be chance."], "molecules": {"HfI4": {"spin": "singlet", "reacting_bonds": ["Hf–I 2.64 Å, order 1.26"], "charges_e": ["Hf +0.39"], "dipole_D": 0.0, "symmetry_number": 12}, "Si(OH)(OSiH3)3": {"spin": "singlet", "reacting_bonds": ["Si–O 1.63 Å, order 1.34"], "charges_e": ["Si +0.61"], "dipole_D": 0.85, "symmetry_number": 1}, "Hf(OH)I3": {"spin": "singlet", "reacting_bonds": ["Hf–O 1.88 Å, order 1.18"], "charges_e": ["Hf +0.53"], "dipole_D": 2.62, "symmetry_number": 3}, "SiI(OSiH3)3": {"spin": "singlet", "reacting_bonds": ["Si–I 2.43 Å, order 1.07"], "charges_e": ["Si +0.53"], "dipole_D": 0.03, "symmetry_number": 3}}, "reaction_enthalpy_at_298_K_kJ_mol": {"ωB97M-V": 23.4, "PW6B95-D3(BJ)": 31.9, "PBE0-D3(BJ)": 28.6, "r²SCAN-D4": 30.3, "CCSD(T)": 35.5, "range": "12.1 kJ/mol, 40% of their mean size", "signs": "agree"}, "of_which_zero_point_kJ_mol": -3.4, "reaction_entropy_at_298_K_J_mol_K": 12.3, "ωB97M-V_reaction_free_energy_at_1_bar_kJ_mol": {"100 °C": 18.3, "200 °C": 16.1, "300 °C": 13.7, "400 °C": 11.2}, "paths": [{"whole_spin": "singlet", "tries": 200, "path": "The lowest found. A lower one may exist.", "stages": [{"imaginary_mode_cm-1": "87i", "enthalpy_over_the_free_reactants_at_298_K_kJ_mol": {"ωB97M-V": 11.4, "PW6B95-D3(BJ)": 2.0, "PBE0-D3(BJ)": 17.2, "r²SCAN-D4": 35.2, "range": "33.2 kJ/mol, 202% of their mean size", "signs": "too near zero to tell"}, "of_which_zero_point_kJ_mol": 7.4, "entropy_at_298_K_J_mol_K": -243.6, "parting": ["Hf–I 2.95 Å, order 0.60", "Si–O 1.76 Å, order 0.89"], "forming": ["Hf–O 2.20 Å, order 0.50", "Si–I 2.78 Å, order 0.54"], "other_bonds_between_the_two": ["Hf–O 2.25 Å, order 0.36"], "charge_on_the_first_reactants_atoms_e": -0.07, "structure_Å": "Hf 0.00 0.00 0.00; I -2.42 -1.48 0.82; I -0.85 2.18 1.30; I 2.55 0.70 -0.44; I -0.98 0.11 -2.49; O 0.34 -1.15 1.84; H -0.07 -0.89 2.67; Si 0.02 -2.76 1.19; O 1.03 -3.46 2.26; Si 1.28 -5.07 2.55; H 1.72 -5.76 1.31; H 0.04 -5.70 3.07; H 2.34 -5.15 3.58; O 0.62 -2.15 -0.26; Si 0.89 -3.03 -1.68; H 1.64 -4.24 -1.28; H 1.71 -2.16 -2.55; H -0.41 -3.38 -2.29; O -0.74 -4.12 0.69; Si -2.14 -4.89 0.29; H -1.79 -6.33 0.16; H -3.15 -4.71 1.36; H -2.66 -4.39 -1.01"}], "lowest_complexes_found": [{"what": "the reactants' complex", "enthalpy_over_the_free_reactants_at_298_K_kJ_mol": {"ωB97M-V": -89.6, "PW6B95-D3(BJ)": -97.0, "PBE0-D3(BJ)": -78.7, "r²SCAN-D4": -60.5, "range": "36.5 kJ/mol, 45% of their mean size", "signs": "agree"}, "entropy_at_298_K_J_mol_K": -228.2, "parting": ["Hf–I 2.77 Å, order 1.03", "Si–O 1.67 Å, order 1.08"], "forming": ["Hf–O 2.34 Å, order 0.35", "Si–I 3.73 Å, order 0.00"], "other_bonds_between_the_two": ["Hf–O 2.33 Å, order 0.28"], "charge_on_the_first_reactants_atoms_e": -0.19}]}], "rates": {"°C": [100, 200, 300, 400], "log10_rate_constant_cm3_per_molecule_and_s": {"ωB97M-V": [-20.6, -20.0, -19.5, -19.2], "PW6B95-D3(BJ)": [-19.3, -19.0, -18.7, -18.4], "PBE0-D3(BJ)": [-21.5, -20.6, -20.1, -19.6], "r²SCAN-D4": [-24.0, -22.6, -21.7, -21.0], "range": [4.7, 3.6, 3.0, 2.6]}, "ωB97M-V_log10_chance_per_collision": [-10.9, -10.3, -9.9, -9.6], "ωB97M-V_limited_at_300_°C_by": "a saddle", "ωB97M-V_tunnelling_factor_at_the_highest_saddle": [1.0, 1.0, 1.0, 1.0]}, "doubts": ["Some of these results are doubtful; see the notes after them."], "notes_on_the_results": {"doubts": ["The highest saddle is also held by another of the model's groups (Hf–O 2.25 Å, order 0.36). Unless that is a neighbouring group of the site itself, a surface may not offer it, so the saddle may lie too low."]}, "run_times": ["search over shapes, conformers and spins, with the learned potential OrbMol-v2, 4 runs (5 to 18 atoms): 14 to 74 s each on 4 vCPUs (AMD EPYC).", "ωB97X-D3(BJ) relaxations and vibrations, and single points in four functionals, in PySCF, 2 runs (5 to 6 atoms): 247 to 308 s each on 8 vCPUs (AMD EPYC, Intel Xeon).", "ωB97X-D3(BJ) relaxations and vibrations, and single points in four functionals, in PySCF, 2 runs (17 to 18 atoms): 841 to 1,228 s each on 16 vCPUs (AMD EPYC).", "search for a reaction's path, with the learned potential OrbMol-v2, 2 runs (23 atoms): 1,125 to 1,493 s each on 16 vCPUs (AMD EPYC).", "ωB97X-D3(BJ) saddle search and vibrations, and single points in four functionals, in PySCF (23 atoms): 5,486 s on 32 vCPUs (AMD EPYC).", "ωB97X-D3(BJ) relaxation of a complex, its vibrations, and single points in four functionals, in PySCF (23 atoms): 11,326 s on 32 vCPUs (AMD EPYC).", "CCSD(T) in a triple-zeta basis, and MP2 in that and a quadruple-zeta one, in PySCF, 2 runs (5 to 6 atoms): 1,085 to 1,367 s each on 16 vCPUs (AMD EPYC).", "CCSD(T) in a triple-zeta basis, and MP2 in that and a quadruple-zeta one, in PySCF, 2 runs (17 to 18 atoms): 2,773 to 3,298 s each on 32 vCPUs (AMD EPYC, Intel Xeon)."]}